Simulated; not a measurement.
{"series": "Pairs of Sc on a site of Hf with a defect on a site of O in polar Hf0.5Zr0.5O2 with its cations ordered, at the charge +1", "what_changes": "the partner", "about": "These values are gathered from the members' own records, and the series may have further members that aren't given here. A pair of members is compared in the methods that have both. The methods disagree on it if two put it in opposite orders, each by more than any stated margin, and it's otherwise too close to tell if one is within that margin. Signs are counted likewise. A percentage is null where the mean size is within the margin. Agreement between methods doesn't show that they're right.", "quantities": [{"quantity": "the relaxation volume with the Fermi level tied to the conduction band's edge, in Å³", "methods_and_checks": ["Plane-wave PAW DFT, from supercells' stresses, with each method on its own lattice. Against measurements, and as a share of their mean size, HSE06 missed the volumes of 12 dopants in Si, Ge, GaAs and diamond by 20% on average, the pressure shifts of 16 levels in Si, Ge, GaAs and InP by 19%, and the traceless dipoles of 6 defects in Si and diamond by 26%, with every clear sign right. Most of those levels' shifts are largely the band's own. No other host was checked, and so no oxide or nitride."], "members": [{"member": "C on a site of O", "HSE06": 5.1, "DD-r²SCAN": 5.5, "r²SCAN": 5.7}, {"member": "N on a site of O", "HSE06": 6.3, "DD-r²SCAN": 6.7, "r²SCAN": 6.8}, {"member": "a vacancy of O", "HSE06": 2.2, "DD-r²SCAN": 2.6, "r²SCAN": 2.7}], "agreement": {"margin": 0.7, "all methods": {"on_each_member's_sign": {"agree": 3, "disagree": 0}, "on_each_pair's_order": {"agree": 3, "disagree": 0}}, "DD-r²SCAN against HSE06": {"on_each_member's_sign": {"agree": 3, "disagree": 0}, "on_each_pair's_order": {"agree": 3, "disagree": 0}, "mean_difference": 0.4, "mean_absolute_difference_as_percent_of_the_mean_size": 8.8, "mean_absolute_difference_in_changes_between_members_as_percent_of_their_mean_size": 0.0}, "r²SCAN against HSE06": {"on_each_member's_sign": {"agree": 3, "disagree": 0}, "on_each_pair's_order": {"agree": 3, "disagree": 0}, "mean_difference": 0.533, "mean_absolute_difference_as_percent_of_the_mean_size": 11.8, "mean_absolute_difference_in_changes_between_members_as_percent_of_their_mean_size": 2.4}}}]}